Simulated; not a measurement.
{"formula": "Fr2SiP2", "space_group": "Ibam", "property": "Bader charges", "method": {"name": "r²SCAN+rVV10, with Bader's analysis of the density", "program": "our DFT code", "known_error": "In our tests on over 100 crystals, our DFT code's and VASP's mean charges of an element differed by 0.01 e in the median, and by about 0.3 e at most, in perchlorates, where our DFT code's match a calculation with all the electrons."}, "notes": ["A Bader charge is not an oxidation state: in a salt it's usually smaller, and in an alloy it also counts how the atoms share the space.", "Our own script averages the atoms' charges, and gives any maximum of the density on a bond between two like atoms of a non-metal or metalloid to those atoms.", "The values leave out spin–orbit coupling.", "The remaining notes are on the crystal's structure and ground state.", "Nearly all the compounds of Fr from which the hull is built are copies of like elements' compounds, so a missing competing phase is likelier than usual.", "The gap in r²SCAN+rVV10 is typically 20 to 30% too narrow, by our tests."], "values": {"mean_charges_e": {"Fr": 0.75, "Si": 1.9, "P": -1.7}, "mean_basin_volumes_Å3": {"Fr": 43.0, "Si": 9.3, "P": 37.1}}, "structure": {"cell": {"a": 7.574, "b": 14.443, "c": 6.204}, "sites": [["Fr", "8j", 0.1664, 0.3492, 0], ["Si", "4a", 0, 0, 0.25], ["P", "8j", 0.1505, 0.0849, 0]], "relaxed_in": "r²SCAN+rVV10", "starting_structure": "a guess, made by putting other elements into another crystal's structure, with its cell estimated from like compounds, by learned potentials and a fit to DFT's volumes"}, "ground_state": {"method": "r²SCAN+rVV10", "program": "our DFT code", "energy_above_hull_meV_per_atom": 0, "magnetic_order": "none"}, "run_times": {"this_property": ["Our DFT code, r²SCAN+rVV10 single point with Bader charges (10 atoms, 120 k-points): 61 s on 4 vCPUs (Intel Xeon)."]}}